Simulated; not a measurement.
{"formula": "Mn2RhS4", "space_group": "Imma", "property": "Bader charges", "method": {"name": "r²SCAN, with Bader's analysis of the density", "program": "our DFT code", "known_error": "In our tests on over 100 crystals, our DFT code's and VASP's mean charges of an element differed by 0.01 e in the median, and by about 0.3 e at most, in perchlorates, where our DFT code's match a calculation with all the electrons."}, "notes": ["Sites are numbered by element in the order of the structure's list, and are given only where an element's atoms differ by 0.05 e or more.", "A Bader charge is not an oxidation state: in a salt it's usually smaller, and in an alloy it also counts how the atoms share the space.", "Our own script averages the atoms' charges, and gives any maximum of the density on a bond between two like atoms of a non-metal or metalloid to those atoms.", "Electrons between the atoms, as in an electride, count as an atom's unless the density has a maximum there.", "The remaining notes are on the crystal's structure and ground state.", "Without a U, r²SCAN can turn an insulating sulfide or selenide with moments into a metal, as r²SCAN did GaV₄S₈ in our tests, though most such metals had no gap in HSE06 either.", "r²SCAN can give a metal moments that are too large, or that the real one lacks, and can choose the wrong order."], "values": {"mean_charges_e": {"Mn": 1.28, "Rh": 0.65, "S": -0.8}, "charges_of_unlike_sites_e": {"Mn1": 1.34, "Mn2": 1.22, "S1": -0.85, "S2": -0.76}, "mean_basin_volumes_Å3": {"Mn": 12.0, "Rh": 14.0, "S": 22.5}}, "structure": {"cell": {"a": 6.963, "b": 7.163, "c": 10.284}, "sites": [["Mn", "4c", 0.25, 0.25, 0.25], ["Mn", "4e", 0, 0.25, 0.6347], ["Rh", "4a", 0, 0, 0], ["S", "8h", 0, 0.0198, 0.2306], ["S", "8i", 0.228, 0.25, 0.0042]], "relaxed_in": "r²SCAN", "starting_structure": "a guess, made by putting other elements into another crystal's structure, and relaxing or resizing it with learned potentials"}, "ground_state": {"method": "r²SCAN", "program": "our DFT code", "energy_above_hull_meV_per_atom": 31, "magnetic_order": "antiferromagnetic"}, "run_times": {"this_property": ["Our DFT code, r²SCAN single point with Bader charges (14 atoms, 400 k-points, spin-polarised): 87 s on 16 vCPUs (AMD EPYC)."]}}